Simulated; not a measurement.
{"series": "Adsorption of Zr(NMe2)4 on bixbyite Y₂O₃(111)", "what_changes": "how the surface is ended", "about": "These values are gathered from the members' own records, and the series may have further members that aren't given here. A pair of members is compared in the methods that have both. The methods disagree on it if two put it in opposite orders, each by more than any stated margin, and it's otherwise too close to tell if one is within that margin. Signs are counted likewise. A percentage is null where the mean size is within the margin. Agreement between methods doesn't show that they're right.", "quantities": [{"quantity": "adsorption energy, in eV", "methods_and_checks": ["Plane-wave PAW DFT, with one adsorbate in a periodic slab's cell. A learned potential proposed the poses, r²SCAN+rVV10 relaxed the best, and the other functionals took its lowest structure, which they relaxed again on metals and left as it was elsewhere, so another form may be lower in them. Each value is for the lowest structure found in which the adsorbate stays whole, counted from the clean slab and the free adsorbate, and is negative for binding. A member that reacted in every start, or in effect in its lowest structure, is missing. Reactions weren't searched for and no barrier was calculated, so a member with no remark on a lower product may be only metastable too. Members can also differ in their cell, as each one's coverage shows, and unlike surfaces in their slab's thickness and in how fully they're ended."], "members": [{"member": "bare bixbyite Y₂O₃(111)", "note": "0.5 per nm²; Zr bonded to the surface's O at 2.05 Å; its class is unchecked against measurements", "r²SCAN+rVV10": -3.33, "rev-vdW-DF2": -2.81, "RPBE-D3": -2.85, "HSE06-D3": -3.62, "ωB97M-V": -3.55}, {"member": "fluorinated bixbyite Y₂O₃(111), with 3.1 bridging F per nm²", "note": "0.5 per nm²; Zr bonded to the surface's O at 2.19 Å; its class is unchecked against measurements", "r²SCAN+rVV10": -2.73, "rev-vdW-DF2": -2.19, "RPBE-D3": -2.15, "HSE06-D3": -2.94, "ωB97M-V": -2.86}, {"member": "hydroxylated bixbyite Y₂O₃(111), with 3.1 bridging OH per nm²", "note": "0.5 per nm²; Zr bonded to the surface's O at 1.96 Å, with 1 O–H bond of the slab opened; its class is unchecked against measurements", "r²SCAN+rVV10": -2.79, "rev-vdW-DF2": -2.26, "RPBE-D3": -2.33, "HSE06-D3": -3.04, "ωB97M-V": -2.93}], "agreement": {"margin": 0.05, "all methods": {"on_each_member's_sign": {"agree": 3, "disagree": 0}, "on_each_pair's_order": {"agree": 3, "disagree": 0}}, "rev-vdW-DF2 against r²SCAN+rVV10": {"on_each_member's_sign": {"agree": 3, "disagree": 0}, "on_each_pair's_order": {"agree": 3, "disagree": 0}, "mean_difference": 0.53, "mean_absolute_difference_as_percent_of_the_mean_size": 18.0, "mean_absolute_difference_in_changes_between_members_as_percent_of_their_mean_size": 3.3}, "RPBE-D3 against r²SCAN+rVV10": {"on_each_member's_sign": {"agree": 3, "disagree": 0}, "on_each_pair's_order": {"agree": 3, "disagree": 0}, "mean_difference": 0.507, "mean_absolute_difference_as_percent_of_the_mean_size": 17.2, "mean_absolute_difference_in_changes_between_members_as_percent_of_their_mean_size": 20.0}, "HSE06-D3 against r²SCAN+rVV10": {"on_each_member's_sign": {"agree": 3, "disagree": 0}, "on_each_pair's_order": {"agree": 3, "disagree": 0}, "mean_difference": -0.25, "mean_absolute_difference_as_percent_of_the_mean_size": 8.5, "mean_absolute_difference_in_changes_between_members_as_percent_of_their_mean_size": 13.3}, "ωB97M-V against r²SCAN+rVV10": {"on_each_member's_sign": {"agree": 3, "disagree": 0}, "on_each_pair's_order": {"agree": 3, "disagree": 0}, "mean_difference": -0.163, "mean_absolute_difference_as_percent_of_the_mean_size": 5.5, "mean_absolute_difference_in_changes_between_members_as_percent_of_their_mean_size": 15.0}}}]}